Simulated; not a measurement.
{"material": "R-3m GeSb₂Te₄(0001) on P6₃/mmc WS₂(0001)", "family": "junctions of semiconductors and insulators", "design": {"substrate": "WS2", "film": "GeSb2Te4", "fit": 1}, "method": "One abrupt interface between two stoichiometric slabs in vacuum, at 0 K, with the film strained to the substrate. Indices are on the axes of each space group's standard setting. Each crystal was relaxed beforehand in r²SCAN+rVV10 in VASP. The learned potential PET-MAD ranked its faces and endings, and with D3 chose the arrangement, and but for magnetic metals and some other magnets set the film's thinning and inner displacements and each slab's far face, which DFT holds as they are. r²SCAN+rVV10 in our DFT code (PAW, 480 eV, dipole correction) relaxed up to 6 Å on each side of the interface, and the same atoms of each slab alone, for up to three pairs of endings. The values are those of the pair with the highest work of separation less the cost of its two cuts, which is the potential's less what the bare slabs gain in DFT. Band edges are those of the unstrained bulk crystals in HSE06, plus any spin–orbit shift, lined up by the atoms' potentials in each slab's middle, and followed to the interface along any field there. The spin–orbit shifts of GeSb₂Te₄ are HSE06's own, on that build. They're how far the whole zone's edges move, against the mean potential, when the coupling is turned on. The spin–orbit shifts of WS₂ are from r²SCAN in VASP.", "check_against_measurements": {"summary": "The valence offsets were compared with published measurements on 103 pairs, whatever face was measured, and the conduction offsets on 40, many of them derived from measured gaps. They were 0.91 and 0.93 eV off (root mean square). Half of the valence offsets were within 0.38 eV, but 19 missed by over 1 eV, and the worst by 3.9 eV. Sorted afterwards, those with a face that is said to be made neutral by a partly filled plane, or with a warning of a field, did no better than predicting no change, and those with a gap of over 6 eV were about 1.2 eV off. The work and the dipole are unchecked. About a fifth of the library was added after this comparison: most of its magnets, ordered alloys and semimetals, every crystal of over 24 atoms, and those with Pr, Nd or a noble gas.", "properties": {"valence offset": {"bar": "missed, with a mean error in a change of 0.92 eV, against a bar of 0.35 and 1.76 for predicting no change", "least_change_taken_as_resolved": "0.95 eV"}, "conduction offset": {"bar": "missed, with a mean error in a change of 0.70 eV, against a bar of 0.35 and 1.42 for predicting no change", "least_change_taken_as_resolved": "0.95 eV"}}}, "known_limit": "Our DFT code often warns that a k-mesh, which is shifted off Γ, lacks the crystal's symmetry. For 107 bulk crystals with that warning, the HSE06 gaps were within 0.1 eV of VASP's. Its effect on the slabs is untested.", "warnings": ["GeSb₂Te₄ is a small ordered cell, which stands for a crystal whose mixed atoms are usually disordered. Its gap and band edges may differ from a random one's by a few tenths of an eV.", "Nothing tests how far the two crystals would react in time, or whether this interface could be grown. Other faces, endings or oxygen contents can give very different values."], "caution": "Some of these results are doubtful; see the notes after them.", "substrate": {"formula": "WS2", "space_group": "P6_3/mmc", "lattice_lengths_A": [3.167, 3.167, 12.419], "face": "(0001)", "cells_in_the_ending": 1, "outer_planes_before_relaxing": "S, W at 1.6 Å", "on_the_relaxed_bare_face": "each element's outermost atom lies at a depth of 0.0 Å for S and 1.6 Å for W", "hse06_gap_eV": 1.5, "r2scan_rvv10_gap_without_spin_orbit_coupling_eV": 1.11, "spin_orbit_coupling_included": true, "bare_ionisation_energy_eV": 5.46, "bare_electron_affinity_eV": 3.96}, "film": {"formula": "GeSb2Te4", "space_group": "R-3m", "lattice_lengths_A": [4.26, 4.26, 41.25], "face": "(0001)", "cells_in_the_ending": 1, "outer_planes_before_relaxing": "Te, Sb at 1.7 Å", "on_the_relaxed_bare_face": "each element's outermost atom lies at a depth of 0.0 Å for Te, 1.7 Å for Sb and 5.5 Å for Ge", "note": "The lattice lengths are the unstrained crystal's, and the bare levels the strained film's.", "hse06_gap_eV": 0.12, "r2scan_rvv10_gap_without_spin_orbit_coupling_eV": 0.31, "spin_orbit_coupling_included": true, "bare_ionisation_energy_eV": 4.53, "bare_electron_affinity_eV": 4.4}, "fit": "4 cells of GeSb₂Te₄(0001) on 7 of WS₂(0001), with [2-1-10] along [5-4-10], in 60.8 Å² and 140 atoms; the film is strained by −1.6% and −1.6% in the plane and +1.8% along its normal", "values": {"valence_offset_eV": 0.85, "conduction_offset_eV": -0.52, "work_of_separation_J_per_m2": 0.28, "shortest_distance_across_A": 3.49, "interface_dipole_eV": -0.08, "alignment": "straddling (type I), with the lower conduction edge in GeSb₂Te₄ and the higher valence edge in GeSb₂Te₄"}, "standard_errors": {}, "definitions": {"valence_offset_eV": "The film's valence edge less the substrate's.", "conduction_offset_eV": "The film's conduction edge less the substrate's.", "work_of_separation_J_per_m2": "The energy to part the interface into two relaxed slabs, with the film still strained.", "shortest_distance_across_A": "The shortest distance between an atom of the substrate and one of the film.", "interface_dipole_eV": "How far joining raises the film's levels against the substrate's, from where a common vacuum level puts them."}, "search": ["the learned potential PET-MAD, with D3's dispersion, relaxed 32 placings, and has a work of separation of 0.32 J/m² for this one", "WS₂ ends, before relaxing and in one cell of its face, in S, W at 1.6 Å", "GeSb₂Te₄ ends, before relaxing and in one cell of its face, in Te, Sb at 1.7 Å"], "other_endings": [], "bonding": "shortest distance across 3.49 Å (Te–S, the film's atom first); contacts within 1.17 times their covalent radii and 0.7 Å of both atoms' shortest: none", "structure": {"cell_A": [[-1.584, 8.229, 0.0], [-6.335, -5.486, 0.0], [0.0, 0.0, 64.0]], "symbols": "S W S S W S S W S S W S S W S S W S S W S S W S S W S S W S S W S S W S S W S S W S S W S S W S S W S S W S S W S S W S S W S S W S S W S S W S S W S S W S S W S S W S Te Sb Te Ge Te Sb Te Te Sb Te Ge Te Sb Te Te Sb Te Ge Te Sb Te Te Sb Te Ge Te Sb Te Te Sb Te Ge Te Sb Te Te Sb Te Ge Te Sb Te Te Sb Te Ge Te Sb Te Te Sb Te Ge Te Sb Te", "substrate_atoms": 84, "positions_from_the_learned_potential_A": [[-3.17, -1.83, 7.0], [-4.75, -0.92, 8.57], [-3.17, -1.83, 10.13], [-4.75, -0.91, 13.18], [-3.17, -1.83, 14.74], [-4.75, -0.91, 16.3], [-3.17, -1.83, 19.39], [-4.75, -0.91, 20.95], [-3.17, -1.83, 22.51], [-4.75, -0.92, 25.56], [-3.17, -1.83, 27.13], [-4.76, -0.92, 28.69], [-4.75, 0.91, 7.0], [-6.34, 1.83, 8.57], [-4.75, 0.91, 10.13], [-6.33, 1.83, 13.18], [-4.75, 0.91, 14.74], [-6.33, 1.83, 16.3], [-4.75, 0.91, 19.39], [-6.33, 1.83, 20.95], [-4.75, 0.91, 22.51], [-6.34, 1.82, 25.56], [-4.76, 0.91, 27.13], [-6.34, 1.83, 28.69], [-1.58, 0.91, 7.0], [-3.17, 1.83, 8.57], [-1.58, 0.91, 10.13], [-3.17, 1.83, 13.18], [-1.58, 0.91, 14.74], [-3.17, 1.83, 16.3], [-1.58, 0.91, 19.39], [-3.17, 1.83, 20.95], [-1.58, 0.91, 22.51], [-3.17, 1.82, 25.56], [-1.59, 0.9, 27.12], [-3.16, 1.82, 28.69], [-3.17, 3.66, 7.0], [-4.75, 4.57, 8.57], [-3.17, 3.66, 10.13], [-4.75, 4.57, 13.18], [-3.17, 3.66, 14.74], [-4.75, 4.57, 16.3], [-3.17, 3.66, 19.39], [-4.75, 4.57, 20.95], [-3.17, 3.66, 22.51], [-4.75, 4.57, 25.56], [-3.17, 3.65, 27.13], [-4.76, 4.57, 28.69], [-6.33, 3.66, 7.0], [-6.34, -3.66, 8.57], [-6.33, 3.66, 10.13], [-6.33, -3.66, 13.18], [-6.33, 3.66, 14.74], [-6.33, -3.66, 16.3], [-6.33, 3.66, 19.39], [-6.33, -3.66, 20.95], [-6.33, 3.66, 22.51], [-6.34, -3.66, 25.56], [-6.34, 3.65, 27.12], [-6.34, -3.66, 28.67], [-6.33, -1.83, 7.0], [-1.58, 4.57, 8.57], [-6.33, -1.83, 10.13], [-1.58, 4.57, 13.18], [-6.33, -1.83, 14.74], [-1.58, 4.57, 16.3], [-6.33, -1.83, 19.39], [-1.58, 4.57, 20.95], [-6.33, -1.83, 22.51], [-1.59, 4.57, 25.56], [-6.34, -1.83, 27.12], [-1.59, 4.56, 28.69], [-1.58, 6.4, 7.0], [-1.58, -0.92, 8.57], [-1.58, 6.4, 10.13], [-1.58, -0.91, 13.18], [-1.58, 6.4, 14.74], [-1.58, -0.91, 16.3], [-1.58, 6.4, 19.39], [-1.58, -0.91, 20.95], [-1.58, 6.4, 22.51], [-1.59, -0.92, 25.56], [-1.59, 6.39, 27.13], [-1.58, -0.92, 28.69], [-2.46, 1.23, 57.0], [-6.41, -3.79, 55.27], [-0.87, -0.59, 53.23], [-2.46, 1.23, 51.54], [-6.42, -3.8, 49.83], [-1.67, 3.52, 47.79], [-2.46, 1.23, 46.06], [-6.42, -3.8, 43.04], [-0.87, -0.6, 41.31], [-2.46, 1.23, 39.26], [-6.41, -3.8, 37.55], [-1.67, 3.52, 35.88], [-2.45, 1.24, 33.83], [-6.42, -3.8, 32.12], [-6.42, 2.61, 57.0], [-4.04, 3.07, 55.27], [-4.83, 0.78, 53.23], [-6.41, 2.6, 51.54], [-4.04, 3.06, 49.83], [-4.04, -3.34, 47.79], [-6.42, 2.61, 46.06], [-4.04, 3.06, 43.04], [-4.83, 0.78, 41.31], [-6.42, 2.6, 39.26], [-4.04, 3.06, 37.55], [-4.04, -3.33, 35.88], [-6.41, 2.6, 33.83], [-4.04, 3.06, 32.09], [-3.25, 5.35, 57.0], [-7.21, 0.32, 55.27], [-1.67, 3.52, 53.23], [-3.25, 5.35, 51.54], [-7.21, 0.32, 49.83], [-0.87, -0.6, 47.79], [-3.25, 5.35, 46.06], [-7.21, 0.32, 43.04], [-1.66, 3.52, 41.31], [-3.25, 5.35, 39.26], [-7.21, 0.32, 37.55], [-0.87, -0.6, 35.88], [-3.24, 5.35, 33.8], [-7.19, 0.33, 32.09], [-5.62, -1.51, 57.0], [-3.25, -1.05, 55.27], [-4.04, -3.34, 53.23], [-5.62, -1.51, 51.54], [-3.25, -1.05, 49.83], [-4.83, 0.78, 47.79], [-5.62, -1.51, 46.06], [-3.25, -1.05, 43.04], [-4.04, -3.34, 41.31], [-5.62, -1.51, 39.26], [-3.25, -1.05, 37.55], [-4.83, 0.78, 35.88], [-5.61, -1.51, 33.82], [-3.25, -1.04, 32.09]], "relaxed_positions_A": [[-3.17, -1.83, 7.0], [-4.75, -0.92, 8.57], [-3.17, -1.83, 10.13], [-4.75, -0.91, 13.18], [-3.17, -1.83, 14.74], [-4.75, -0.91, 16.3], [-3.17, -1.83, 19.39], [-4.75, -0.91, 20.95], [-3.17, -1.83, 22.51], [-4.75, -0.92, 25.58], [-3.17, -1.83, 27.14], [-4.76, -0.92, 28.7], [-4.75, 0.91, 7.0], [-6.34, 1.83, 8.57], [-4.75, 0.91, 10.13], [-6.33, 1.83, 13.18], [-4.75, 0.91, 14.74], [-6.33, 1.83, 16.3], [-4.75, 0.91, 19.39], [-6.33, 1.83, 20.95], [-4.75, 0.91, 22.51], [-6.34, 1.82, 25.58], [-4.75, 0.91, 27.14], [-6.34, 1.83, 28.71], [-1.58, 0.91, 7.0], [-3.17, 1.83, 8.57], [-1.58, 0.91, 10.13], [-3.17, 1.83, 13.18], [-1.58, 0.91, 14.74], [-3.17, 1.83, 16.3], [-1.58, 0.91, 19.39], [-3.17, 1.83, 20.95], [-1.58, 0.91, 22.51], [-3.17, 1.82, 25.58], [-1.58, 0.91, 27.13], [-3.16, 1.82, 28.7], [-3.17, 3.66, 7.0], [-4.75, 4.57, 8.57], [-3.17, 3.66, 10.13], [-4.75, 4.57, 13.18], [-3.17, 3.66, 14.74], [-4.75, 4.57, 16.3], [-3.17, 3.66, 19.39], [-4.75, 4.57, 20.95], [-3.17, 3.66, 22.51], [-4.75, 4.57, 25.58], [-3.17, 3.65, 27.14], [-4.76, 4.57, 28.71], [-6.33, 3.66, 7.0], [-6.34, -3.66, 8.57], [-6.33, 3.66, 10.13], [-6.33, -3.66, 13.18], [-6.33, 3.66, 14.74], [-6.33, -3.66, 16.3], [-6.33, 3.66, 19.39], [-6.33, -3.66, 20.95], [-6.33, 3.66, 22.51], [-6.34, -3.66, 25.57], [-6.34, 3.65, 27.13], [-6.34, -3.66, 28.68], [-6.33, -1.83, 7.0], [-1.58, 4.57, 8.57], [-6.33, -1.83, 10.13], [-1.58, 4.57, 13.18], [-6.33, -1.83, 14.74], [-1.58, 4.57, 16.3], [-6.33, -1.83, 19.39], [-1.58, 4.57, 20.95], [-6.33, -1.83, 22.51], [-1.59, 4.57, 25.58], [-6.34, -1.83, 27.13], [-1.59, 4.56, 28.7], [-1.58, 6.4, 7.0], [-1.58, -0.92, 8.57], [-1.58, 6.4, 10.13], [-1.58, -0.91, 13.18], [-1.58, 6.4, 14.74], [-1.58, -0.91, 16.3], [-1.58, 6.4, 19.39], [-1.58, -0.91, 20.95], [-1.58, 6.4, 22.51], [-1.58, -0.92, 25.58], [-1.58, 6.39, 27.14], [-1.58, -0.92, 28.71], [-2.45, 1.25, 57.04], [-6.41, -3.77, 55.31], [-0.87, -0.58, 53.27], [-2.45, 1.25, 51.59], [-6.41, -3.78, 49.88], [-1.66, 3.54, 47.83], [-2.45, 1.25, 46.1], [-6.41, -3.78, 43.08], [-0.86, -0.58, 41.35], [-2.45, 1.25, 39.31], [-6.41, -3.78, 37.6], [-1.67, 3.51, 35.89], [-2.45, 1.26, 33.88], [-6.42, -3.81, 32.17], [-6.41, 2.63, 57.04], [-4.03, 3.09, 55.31], [-4.83, 0.8, 53.27], [-6.41, 2.62, 51.59], [-4.03, 3.08, 49.88], [-4.03, -3.32, 47.83], [-6.41, 2.63, 46.1], [-4.03, 3.08, 43.08], [-4.82, 0.79, 41.35], [-6.41, 2.62, 39.31], [-4.03, 3.08, 37.6], [-4.04, -3.34, 35.89], [-6.4, 2.62, 33.88], [-4.04, 3.05, 32.13], [-3.24, 5.37, 57.04], [-7.2, 0.34, 55.31], [-1.66, 3.54, 53.27], [-3.24, 5.37, 51.59], [-7.2, 0.34, 49.88], [-0.86, -0.58, 47.83], [-3.24, 5.37, 46.1], [-7.2, 0.34, 43.08], [-1.66, 3.54, 41.35], [-3.24, 5.37, 39.31], [-7.2, 0.34, 37.6], [-0.87, -0.6, 35.89], [-3.24, 5.37, 33.85], [-7.2, 0.32, 32.13], [-5.62, -1.49, 57.04], [-3.24, -1.03, 55.31], [-4.03, -3.32, 53.27], [-5.61, -1.49, 51.59], [-3.24, -1.03, 49.88], [-4.82, 0.8, 47.83], [-5.62, -1.49, 46.1], [-3.24, -1.03, 43.08], [-4.03, -3.32, 41.35], [-5.62, -1.49, 39.31], [-3.24, -1.03, 37.6], [-4.83, 0.77, 35.9], [-5.61, -1.48, 33.87], [-3.25, -1.07, 32.13]], "largest_force_eV_per_A": 0.03}, "notes_on_the_results": {"warnings": ["Spin–orbit coupling may close or invert GeSb₂Te₄'s gap, so its edges may be out by a few tenths of an eV.", "The comparison with measurements had no search of the whole zone, and took every spin–orbit shift from r²SCAN, so it doesn't test how the edges of GeSb₂Te₄ are found here."]}, "run_times": ["structure search with the learned potential PET-MAD and D3 (140 atoms): 282 s on 16 vCPUs (AMD EPYC).", "r²SCAN+rVV10 potentials and edges of a bulk crystal in our DFT code, 2 runs (6 to 7 atoms): 7 to 18 s each on 16 vCPUs (AMD EPYC, Intel Xeon).", "HSE06 band edges of a bulk crystal in our DFT code, 2 runs (6 to 7 atoms): 10 to 31 s each on 16 vCPUs (AMD EPYC).", "r²SCAN+rVV10 relaxation of a slab in our DFT code, 3 runs (56 to 140 atoms): 25 to 203 s each on 16 vCPUs (AMD EPYC).", "r²SCAN+rVV10 single point of a slab in our DFT code, 3 runs (56 to 140 atoms): 59 to 332 s each on 16 vCPUs (AMD EPYC).", "HSE06 band edges of WS₂, at listed points and over the zone, in our DFT code (6 atoms): 9 s on 16 vCPUs (AMD EPYC).", "HSE06 band edges of GeSb₂Te₄, at listed points and over the zone, in our DFT code (7 atoms): 35 s on 16 vCPUs (Intel Xeon).", "HSE06 band edges of GeSb₂Te₄ over the zone, without and with spin–orbit coupling, each started from r²SCAN, in our DFT code (7 atoms): 131 s on 16 vCPUs (Intel Xeon)."]}